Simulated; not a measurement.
{"property": "how strain changes a point defect's energies", "host": "zinc-blende InP", "formula": "InP", "defect": "Rh on a site of In", "symbol": "Rh_In", "method": "Plane-wave PAW DFT, in a supercell of 256 sites with one k-point away from Γ, Gaussian smearing of 0.01 eV and no symmetry, at 0 K and without vibrations, dispersion or spin–orbit coupling. Each charge starts from its own lowest site, structure and spin, which a search of many sites, rebonded shapes and random moves had found in r²SCAN and HSE06, without strain. Other low shapes or spins were tried again here, and any that came lower was taken. HSE06 relaxed the atoms to 0.005 eV/Å without strain, and to 0.01 at each strain of the series. DD-r²SCAN and r²SCAN each moved the atoms again, without strain. Each method has its own lattice and elastic constants, and its cutoff's middle is 390 eV in HSE06, 450 eV in DD-r²SCAN and 450 eV in r²SCAN. DD-r²SCAN is a dielectric-dependent global hybrid on r²SCAN, whose 10.3% of exact exchange is the inverse of r²SCAN's optical permittivity. Each relaxed cell was searched for lower electronic states, with an open shell's net spin held. A strained one starts from the unstrained structure and magnetic order, so another form may come lower under strain. Dipoles come from the stress less the perfect supercell's, averaged over the defect's own symmetry. Charged formation energies have Kumagai and Oba's correction, with r²SCAN's static permittivity and its slope in the strain. Their dipoles take the band edge's own slope, in place of the program's estimated offset.", "known_error": "Against measurements, and as a share of their mean size, HSE06 missed the volumes of 12 dopants in Si, Ge, GaAs and diamond by 20% on average, the pressure shifts of 16 levels in Si, Ge, GaAs and InP by 19%, and the traceless dipoles of 6 defects in Si and diamond by 26%, with every clear sign right. Most of those levels' shifts are largely the band's own. No other host was checked, and so no oxide or nitride.", "definitions": "Strain and stress are positive in tension. The conventional cell's a lies along x and its b in the plane of x and y, and tensors are listed as xx, yy, zz, yz, xz and xy. The elastic dipole is minus the formation energy's slope in the strain, with the atoms' chemical potentials fixed. The relaxation volume is that energy's slope in the pressure, where 1 Å³ is 6.24 meV/GPa. It's the crystal's change of volume at a fixed number of sites. An atom's listed neighbours are only its nearest, and may leave out bonds that are over about a tenth longer. A charged defect's values depend on where its electrons go, and have the Fermi level tied to the valence band's top unless they name the conduction band. Where a strain splits either edge, dipoles and slopes take its mean, while the series takes the highest valence state and the lowest conduction one. Under biaxial strain the crystal is a film on the named plane with a free face, and under uniaxial stress a bar along the named direction with free sides, both by linear elasticity. Slopes are for the printed orientation under each equivalent plane or direction. The series takes at each sign the one that lowers the energy most, as if the defect could turn. Each charge is oriented and turned by itself, so the difference of two charges' printed slopes needn't be a level's.", "notes": ["At the charge 0: Another spin lay close in the search, so the spin is uncertain.", "By the search it can also take the charge +2, at which it wasn't strained."], "host_crystal": {"space_group": "F-43m", "a_b_c_Å": {"HSE06": [5.902, 5.902, 5.902], "DD-r²SCAN": [5.892, 5.892, 5.892], "r²SCAN": [5.907, 5.907, 5.907]}, "volume_per_atom_Å3": {"HSE06": 25.7, "DD-r²SCAN": 25.57, "r²SCAN": 25.76}, "bulk_modulus_GPa": {"HSE06": 69, "DD-r²SCAN": 71, "r²SCAN": 68}, "elastic_constants_in_HSE06_GPa": {"C11": 100, "C12": 54, "C44": 47}, "band_gap_eV": {"HSE06": 1.36, "DD-r²SCAN": 1.53, "r²SCAN": 1.03}, "gap_under_pressure_meV_per_GPa": {"HSE06": 88.5, "DD-r²SCAN": 87.7, "r²SCAN": 85.5}, "dipole_to_add_per_unit_charge_for_the_conduction_band_in_HSE06_eV": [6.1, 6.1, 6.1, 0.0, 0.0, 0.0]}, "states": [{"charge": 1, "net_spin_μB": 1, "structure_in_HSE06": {"point_group_within_0.04_Å": "mm2", "in_words": "One Rh has 4 P at 2.29 to 2.31 Å, and lies on a site of In, which in the perfect crystal has 4 neighbours at a mean 2.56 Å. The host's other largest moves are P by 0.31 Å and P by 0.31 Å. The largest moments, in μB, are 0.39 on Rh, 0.12 on P and 0.12 on P.", "nearest_atoms_Å": ["Rh 0.00 0.00 0.00", "P -1.38 1.29 1.29", "P -1.38 -1.29 -1.29", "P 1.20 1.40 -1.40", "P 1.20 -1.40 1.40"]}, "Bader_charges_and_volumes_in_HSE06": "Rh -0.01 e and 21.2 Å³; the perfect host's In +0.99 e and 21.4 Å³; the perfect host's P -0.99 e and 30.0 Å³", "elastic_dipole_eV": {"HSE06": [-8.5, -6.0, -6.0, -3.0, 0.0, 0.0], "DD-r²SCAN": [-8.5, -6.1, -6.1, -3.0, 0.0, 0.0], "r²SCAN": [-8.2, -5.9, -5.9, -2.9, 0.0, 0.0]}, "relaxation_volume_Å3": {"HSE06": -15.8, "DD-r²SCAN": -15.5, "r²SCAN": -15.6}, "relaxation_volume_with_the_Fermi_level_at_the_conduction_band_Å3": {"HSE06": -1.6, "DD-r²SCAN": -1.4, "r²SCAN": -1.9}, "slopes_of_the_formation_energy": {"meV_per_%_of_biaxial_strain": {"(0 0 1), (0 1 0)": {"HSE06": 80, "DD-r²SCAN": 79, "r²SCAN": 76}, "(1 0 0)": {"HSE06": 29, "DD-r²SCAN": 28, "r²SCAN": 28}}, "meV_per_%_of_strain_under_uniaxial_stress": {"[1 1 0], [1 -1 0], [1 0 -1], [1 0 1]": {"HSE06": 40, "DD-r²SCAN": 39, "r²SCAN": 38}, "[0 1 1]": {"HSE06": 45, "DD-r²SCAN": 44, "r²SCAN": 43}, "[0 1 -1]": {"HSE06": -16, "DD-r²SCAN": -16, "r²SCAN": -15}}}}, {"charge": 0, "net_spin_μB": 2, "structure_in_HSE06": {"point_group_within_0.04_Å": "-42m", "in_words": "One Rh has 4 P at 2.33 Å, and lies on a site of In, which in the perfect crystal has 4 neighbours at a mean 2.56 Å. The largest moments, in μB, are 0.93 on Rh, 0.13 on P, 0.13 on P and 0.13 on P.", "nearest_atoms_Å": ["Rh 0.00 0.00 0.00", "P -1.38 -1.27 -1.38", "P 1.38 1.27 -1.38", "P 1.38 -1.27 1.38", "P -1.38 1.27 1.38"]}, "Bader_charges_and_volumes_in_HSE06": "Rh +0.06 e and 21.5 Å³", "elastic_dipole_eV": {"HSE06": [-5.4, -10.3, -5.4, 0.0, 0.0, 0.0], "DD-r²SCAN": [-5.5, -10.4, -5.5, 0.0, 0.0, 0.0], "r²SCAN": [-5.4, -10.0, -5.4, 0.0, 0.0, 0.0]}, "relaxation_volume_Å3": {"HSE06": -16.3, "DD-r²SCAN": -16.0, "r²SCAN": -16.3}, "slopes_of_the_formation_energy": {"meV_per_%_of_biaxial_strain": {"(0 0 1), (1 0 0)": {"HSE06": 100, "DD-r²SCAN": 99, "r²SCAN": 95}, "(0 1 0)": {"HSE06": -2, "DD-r²SCAN": -3, "r²SCAN": -1}}, "meV_per_%_of_strain_under_uniaxial_stress": {"[1 1 0], [1 -1 0], [0 1 1], [0 1 -1]": {"HSE06": 49, "DD-r²SCAN": 49, "r²SCAN": 47}, "[1 0 -1], [1 0 1]": {"HSE06": -1, "DD-r²SCAN": -2, "r²SCAN": 0}}}}, {"charge": -1, "net_spin_μB": 3, "structure_in_HSE06": {"point_group_within_0.04_Å": "-43m", "in_words": "One Rh has 4 P at 2.37 Å, and lies on a site of In, which in the perfect crystal has 4 neighbours at a mean 2.56 Å. The largest moments, in μB, are 1.54 on Rh, 0.17 on P, 0.17 on P and 0.17 on P.", "nearest_atoms_Å": ["Rh 0.00 0.00 0.00", "P -1.37 -1.37 -1.37", "P 1.37 1.37 -1.37", "P 1.37 -1.37 1.37", "P -1.37 1.37 1.37"]}, "Bader_charges_and_volumes_in_HSE06": "Rh +0.12 e and 21.9 Å³", "elastic_dipole_eV": {"HSE06": [-6.0, -6.0, -6.0, 0.0, 0.0, 0.0], "DD-r²SCAN": [-6.2, -6.2, -6.2, 0.0, 0.0, 0.0], "r²SCAN": [-6.2, -6.2, -6.2, 0.0, 0.0, 0.0]}, "relaxation_volume_Å3": {"HSE06": -13.9, "DD-r²SCAN": -13.9, "r²SCAN": -14.7}, "relaxation_volume_with_the_Fermi_level_at_the_conduction_band_Å3": {"HSE06": -28.1, "DD-r²SCAN": -27.9, "r²SCAN": -28.4}, "slopes_of_the_formation_energy": {"meV_per_%_of_biaxial_strain": {"(0 0 1), (0 1 0), (1 0 0)": {"HSE06": 56, "DD-r²SCAN": 56, "r²SCAN": 57}}, "meV_per_%_of_strain_under_uniaxial_stress": {"[1 1 0], [1 -1 0], [1 0 -1], [0 1 1], [0 1 -1], [1 0 1]": {"HSE06": 28, "DD-r²SCAN": 28, "r²SCAN": 28}}}}], "levels": [{"transition": "(+1/0)", "above_the_valence_band_eV": {"HSE06": 0.48, "DD-r²SCAN": 0.53, "r²SCAN": 0.39}, "growth_of_its_distance_from_the_valence_band_meV_per_GPa": {"HSE06": -3, "DD-r²SCAN": -3, "r²SCAN": -4}, "growth_of_its_distance_from_the_conduction_band_meV_per_GPa": {"HSE06": 92, "DD-r²SCAN": 91, "r²SCAN": 90}}, {"transition": "(0/-1)", "above_the_valence_band_eV": {"HSE06": 0.79, "DD-r²SCAN": 0.83, "r²SCAN": 0.68}, "growth_of_its_distance_from_the_valence_band_meV_per_GPa": {"HSE06": 15, "DD-r²SCAN": 13, "r²SCAN": 10}, "growth_of_its_distance_from_the_conduction_band_meV_per_GPa": {"HSE06": 74, "DD-r²SCAN": 74, "r²SCAN": 75}}], "agreement_of_the_methods": "Each of the defect's volumes and slopes has 3 methods. Of the 18 that aren't close to zero, they agree on every sign, and their range is a median 4% of the largest size. They agree on the order of the charges' volumes.", "series_in_HSE06": {"hydrostatic_pressure": {"volume_change_%": [-1.5, 0.0, 1.5], "pressure_GPa": [1.08, 0.0, -1.0], "band_gap_eV": [1.456, 1.364, 1.272], "charge_+1": {"change_in_formation_energy_meV": [-104, 0, 100], "the_same_at_the_conduction_band_meV": [-13, 0, 7], "mean_distance_from_Rh_to_its_4_nearest_P_Å": [2.294, 2.303, 2.311]}, "charge_0": {"change_in_formation_energy_meV": [-108, 0, 104], "mean_distance_from_Rh_to_its_4_nearest_P_Å": [2.322, 2.333, 2.344]}, "charge_-1": {"change_in_formation_energy_meV": [-93, 0, 88], "mean_distance_from_Rh_to_its_4_nearest_P_Å": [2.359, 2.37, 2.382]}, "(+1/0)_above_the_valence_band_eV": [0.479, 0.482, 0.486], "(0/-1)_above_the_valence_band_eV": [0.802, 0.787, 0.772]}, "biaxial_strain_on_(0 0 1)_unless_another_is_named": {"strain_%": [-2.0, -1.0, 0.0, 1.0, 2.0], "stress_GPa": [-2.05, -0.99, 0.0, 0.94, 1.82], "volume_change_per_unit_strain": 0.93, "band_gap_eV": [1.398, 1.384, 1.364, 1.24, 1.119], "rise_of_the_valence_top_beyond_its_mean_slope_meV": [75, 36, 0, 66, 127], "what_spin–orbit_coupling_would_add_to_that_rise_meV": [-3, -2, 0, -21, -28], "charge_+1": {"plane": ["(0 0 1)", "(0 0 1)", null, "(1 0 0)", "(1 0 0)"], "change_in_formation_energy_meV": [-174, -76, 0, 94, 182], "the_same_at_the_conduction_band_meV": [-140, -56, 0, -30, -64], "mean_distance_from_Rh_to_its_4_nearest_P_Å": [2.291, 2.297, 2.303, 2.308, 2.313]}, "charge_0": {"plane": ["(0 0 1)", "(0 0 1)", null, "(0 1 0)", "(0 1 0)"], "change_in_formation_energy_meV": [-209, -102, 0, -1, -1], "mean_distance_from_Rh_to_its_4_nearest_P_Å": [2.32, 2.326, 2.333, 2.339, 2.346]}, "charge_-1": {"change_in_formation_energy_meV": [-192, -93, 0, -11, -19], "mean_distance_from_Rh_to_its_4_nearest_P_Å": [2.355, 2.362, 2.37, 2.378, 2.387]}, "(+1/0)_above_the_valence_band_eV": [0.448, 0.456, 0.482, 0.387, 0.3], "(0/-1)_above_the_valence_band_eV": [0.803, 0.796, 0.787, 0.778, 0.769]}, "uniaxial_stress_along_[1 1 0]_unless_another_is_named": {"strain_%": [-1.0, 0.0, 1.0], "stress_GPa": [-0.97, 0.0, 0.94], "volume_change_per_unit_strain": 0.46, "band_gap_eV": [1.339, 1.364, 1.302], "rise_of_the_valence_top_beyond_its_mean_slope_meV": [51, 0, 32], "what_spin–orbit_coupling_would_add_to_that_rise_meV": [-18, 0, -8], "charge_+1": {"direction": ["[0 1 1]", null, "[0 1 -1]"], "change_in_formation_energy_meV": [5, 0, 16], "the_same_at_the_conduction_band_meV": [-20, 0, -46], "mean_distance_from_Rh_to_its_4_nearest_P_Å": [2.3, 2.303, 2.305]}, "charge_0": {"direction": ["[1 1 0]", null, "[1 0 -1]"], "change_in_formation_energy_meV": [-72, 0, -1], "mean_distance_from_Rh_to_its_4_nearest_P_Å": [2.331, 2.333, 2.336]}, "charge_-1": {"change_in_formation_energy_meV": [-80, 0, -5], "mean_distance_from_Rh_to_its_4_nearest_P_Å": [2.366, 2.37, 2.374]}, "(+1/0)_above_the_valence_band_eV": [0.406, 0.482, 0.465], "(0/-1)_above_the_valence_band_eV": [0.779, 0.787, 0.783]}}, "run_times": ["HSE06 relaxation and search for lower states of the perfect supercell, in the DFT code (256 atoms): 72 s on one H200.", "HSE06 relaxation and search for lower states, in the DFT code, 3 runs (256 atoms): 76 to 169 s each on one H100.", "HSE06 relaxations and searches for lower states under strain of the perfect supercell, in the DFT code, 7 runs (256 atoms): 112 to 225 s each on one H200.", "HSE06 relaxations and searches for lower states under strain, in the DFT code, 3 runs (256 atoms): 595 to 704 s each on one H100.", "r²SCAN relaxation and search for lower states of the perfect supercell, in the DFT code (256 atoms): 167 s on 32 vCPUs (AMD EPYC).", "r²SCAN relaxation, in the DFT code (256 atoms): 547 s on 32 vCPUs (AMD EPYC 9755).", "r²SCAN relaxation, in the DFT code (256 atoms): 509 s on 16 vCPUs (Intel Xeon Platinum 8259CL).", "HSE06 relaxation, in the DFT code, 2 runs (256 atoms): 24 to 84 s each on one H100.", "HSE06 relaxations and searches for lower states under strain of the perfect supercell, in the DFT code (256 atoms): 220 s on one H100.", "DD-r²SCAN relaxation and search for lower states of the perfect supercell, in the DFT code (256 atoms): 83 s on one H200.", "DD-r²SCAN relaxation and search for lower states, in the DFT code, 3 runs (256 atoms): 107 to 115 s each on one H100.", "r²SCAN relaxation and search for lower states, in the DFT code, 3 runs (256 atoms): 512 to 590 s each on 32 vCPUs (AMD EPYC 9755)."]}